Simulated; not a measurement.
{"property": "segregation of a dopant, solute or vacancy to a planar fault", "host": "RuAl", "host_structure": "B2", "fault": "antiphase boundary on (1 1 0), with a shift of 1/2[1 -1 1]", "guest": "Cu on a site of Ru", "series": ["Guests on sites of Ru at the antiphase boundary on (1 1 0), with a shift of 1/2[1 -1 1] in B2 RuAl"], "definition": "A segregation energy is that of the cell with the guest at a site, less that with it at the reference, 11.6 Å from the fault's middle. A negative one means that the fault binds the guest. As the clean fault relaxed, its two sides moved 0.6 Å sideways from the ideal structure's.", "method": "r²SCAN, with plane waves and PAW, in a fixed periodic cell of 132 sites, in which the faults lie 23 Å apart and the guest 8.4 Å from its images. The learned potential PET-MAD, which knows no charge, relaxed 15 starts, with the guest or its neighbours pushed off each site. r²SCAN relaxed every atom, from each ideal site, keeping each start's symmetry. The plane waves faded out smoothly about a cutoff of 450 eV, with Gaussian smearing of 0.2 eV, and energies are taken to zero width. It was relaxed on 3×3×1 k-points, and its energy is on 9×8×2. The DFT code's search for lower electronic states ran on each final structure, on the coarser mesh, and included magnetic ones. PBEsol and RPBE repeated the main sites as single points on r²SCAN's structures, at 360 and 360 eV. The structures were scaled by 0.998 for PBEsol and 1.013 for RPBE, which brings the pure host to that functional's own volume. There is no spin–orbit coupling, and no vibration or temperature. Neighbours are listed out to 3.15 Å, or to 1.22 times the nearest one's distance if that is more.", "known_errors": "These segregation energies haven't been checked against measurements. Wider or longer cells, or denser k-meshes, moved the energies of ten substitutional solutes in nonmagnetic elemental metals by 0.005 eV (5%) on average, and at most by 0.02. Larger cells weren't tried in compounds. A search with three times the starts and no symmetry changed one of 13 cases drawn at random, none of them an interstitial, by over 0.01 eV. That was Ni in TiN, by 0.06, which can leave its site in several directions. A metal's expansion is an estimate, corrected by the finer mesh's stress and a guessed stiffness, and can differ by 0.05 Å from its relaxed structure's.", "segregation_energy_on_the_site_nearest_the_fault's_middle_eV": {"r2SCAN": 0.496, "PBEsol": 0.425, "RPBE": 0.415}, "agreement": "The methods agree on the sign. They span 0.081, or 18% of their mean size.", "lowest_site_near_the_fault": {"height_ang": -5.28, "segregation_energy_eV": {"r2SCAN": -0.016, "PBEsol": -0.011, "RPBE": -0.007}}, "sites": [{"height_ang": -0.97, "segregation_energy_eV": {"r2SCAN": 0.496, "PBEsol": 0.425, "RPBE": 0.415}, "r2SCAN": {"without_the_guest": {"neighbours_ang": "2 Al at 2.578, 2 Al at 2.598, 2 Ru at 2.627, 2 Al at 2.670, 1 Al at 2.761, 2 Ru at 2.983, 1 Ru at 3.026, 1 Ru at 3.058"}, "neighbours_ang": "2 Al at 2.591, 2 Al at 2.619, 2 Al at 2.632, 2 Ru at 2.679, 1 Al at 2.846, 1 Ru at 2.927, 1 Ru at 2.960, 2 Ru at 2.974", "move_off_the_site_ang": 0.1, "segregation_on_the_coarser_mesh_eV": 0.53}}, {"height_ang": -3.16, "segregation_energy_eV": {"r2SCAN": 0.227, "PBEsol": 0.184, "RPBE": 0.187}, "r2SCAN": {"without_the_guest": {"neighbours_ang": "2 Al at 2.525, 4 Al at 2.583, 2 Al at 2.588, 3 Ru at 2.983, 1 Ru at 2.998, 1 Ru at 3.026, 1 Ru at 3.058"}, "neighbours_ang": "2 Al at 2.593, 2 Al at 2.631, 3 Al at 2.641, 1 Al at 2.645, 2 Ru at 2.921, 2 Ru at 2.929, 1 Ru at 3.000, 1 Ru at 3.026", "move_off_the_site_ang": 0.03, "segregation_on_the_coarser_mesh_eV": 0.257}}, {"height_ang": -5.28, "segregation_energy_eV": {"r2SCAN": -0.016, "PBEsol": -0.011, "RPBE": -0.007}, "r2SCAN": {"without_the_guest": {"neighbours_ang": "2 Al at 2.574, 4 Al at 2.580, 2 Al at 2.585, 3 Ru at 2.982, 2 Ru at 2.986, 1 Ru at 2.998"}, "neighbours_ang": "2 Al at 2.628, 6 Al at 2.643, 3 Ru at 2.924, 3 Ru at 2.933", "move_off_the_site_ang": 0.01, "segregation_on_the_coarser_mesh_eV": -0.024}}, {"height_ang": -9.5, "segregation_energy_eV": {"r2SCAN": -0.018}, "r2SCAN": {"without_the_guest": {"neighbours_ang": "8 Al at 2.584, 5 Ru at 2.982, 1 Ru at 2.985"}, "neighbours_ang": "8 Al at 2.637, 3 Ru at 2.930, 3 Ru at 2.934", "move_off_the_site_ang": 0.0, "segregation_on_the_coarser_mesh_eV": -0.025}}, {"height_ang": -11.61, "role": "the reference", "stands_at_eV": 0.0, "r2SCAN": {"without_the_guest": {"neighbours_ang": "8 Al at 2.583, 6 Ru at 2.983"}, "neighbours_ang": "8 Al at 2.636, 4 Ru at 2.930, 2 Ru at 2.937", "move_off_the_site_ang": 0.0}}], "relaxation_volume_at_the_reference_from_the_cell's_pressure_r2SCAN_ang3": -0.7, "clean_fault_r2SCAN": {"energy_mJ_per_m2": 610, "expansion_along_the_normal_ang": 0.17, "volume_for_each_site_ang3": 13.37}, "perfect_crystal_r2SCAN": {"space_group": "Pm-3m (221)", "unstrained_cell_to_which_the_indices_refer": {"a_ang": 2.983, "b_ang": 2.983, "c_ang": 2.983, "alpha": 90.0, "beta": 90.0, "gamma": 90.0}, "bulk_modulus_at_fixed_shape_and_sites_GPa": 220}, "structures_r2SCAN": {"about": "The atoms are those nearest the guest, in Å from it, with z along the fault's normal.", "cell_ang": [[0.0, 8.438, 0.0], [-8.95, 0.0, 0.0], [-1.492, 0.559, 23.374]], "at_a_height_of_-0.97_ang": ["Cu 0.000 0.000 0.000", "Al -1.520 -2.099 -0.040", "Al 1.522 -2.098 -0.041", "Al -1.477 2.161 -0.039", "Al 1.478 2.163 -0.039", "Al 1.509 0.009 -2.157", "Al -1.509 0.010 -2.157", "Ru 1.485 0.537 2.161", "Ru -1.494 0.537 2.161", "Al -0.005 -1.553 2.385", "Ru -0.001 -2.086 -2.053", "Ru 0.000 2.109 -2.077", "Ru -2.971 0.036 0.095", "Ru 2.972 0.038 0.096", "Al -0.007 2.639 2.350", "Al 2.973 -1.581 2.365", "Al -2.983 -1.579 2.364", "Ru 0.001 -4.190 0.103", "Ru 2.984 -2.097 -2.083", "Ru 2.979 2.107 -2.079", "Ru -2.985 -2.097 -2.084", "Ru -2.981 2.107 -2.080", "Ru 0.000 0.014 -4.208", "Al -0.006 0.561 4.409", "Ru 1.478 -3.655 2.203", "Ru -1.491 -3.655 2.205", "Al 2.973 2.648 2.348", "Al -2.982 2.646 2.349"], "at_the_reference": ["Cu 0.000 0.000 0.000", "Al -1.520 -0.002 2.151", "Al 1.520 0.002 -2.151", "Al -1.523 0.002 -2.151", "Al 1.523 -0.002 2.151", "Al -1.520 2.154 0.000", "Al -1.520 -2.155 0.000", "Al 1.520 2.155 0.000", "Al 1.520 -2.154 0.000", "Ru -0.002 -2.072 -2.072", "Ru 0.002 2.072 2.072", "Ru 2.930 0.000 0.000", "Ru -2.930 0.000 0.000", "Ru -0.002 2.080 -2.074", "Ru 0.002 -2.080 2.074", "Ru -0.003 0.003 -4.212", "Ru 0.003 -0.003 4.212", "Ru -2.978 2.105 2.108", "Ru 2.978 -2.105 -2.108", "Ru -2.978 -2.113 2.108", "Ru 2.978 2.113 -2.108", "Ru 2.984 2.105 2.107", "Ru -2.984 -2.105 -2.107", "Ru 0.000 -4.219 0.000", "Ru -2.983 2.112 -2.107", "Ru 2.983 -2.112 2.107"]}, "run_times": ["r²SCAN relaxation of the perfect crystal, in the DFT code (2 atoms): 15 s on 8 vCPUs (AMD EPYC).", "a search of a boundary's structures on the learned potential PET-MAD (22 atoms): 35 s on 16 vCPUs (Intel Xeon).", "r²SCAN relaxation of a fault, with single points of it and of the perfect crystal, in the DFT code (22 atoms): 581 s on 16 vCPUs (AMD EPYC).", "a search of a guest's sites and forms on the learned potential PET-MAD (132 atoms): 33 s on 16 vCPUs (Intel Xeon).", "r²SCAN runs of the wide cell without a guest, in the DFT code, 2 runs (132 atoms): 310 to 456 s each on 16 vCPUs (AMD EPYC).", "r²SCAN relaxation and single point of a guest at one site, in the DFT code, 5 runs (132 atoms): 1,289 to 2,883 s each on 16 vCPUs (Intel Xeon).", "PBEsol search for the perfect crystal's volume, in the DFT code (2 atoms): 6 s on 8 vCPUs (AMD EPYC).", "PBEsol single points on r²SCAN's structures, in the DFT code, 4 runs (132 atoms): 358 to 677 s each on 16 vCPUs (AMD EPYC, Intel Xeon).", "RPBE search for the perfect crystal's volume, in the DFT code (2 atoms): 9 s on 8 vCPUs (AMD EPYC).", "RPBE single points on r²SCAN's structures, in the DFT code, 4 runs (132 atoms): 510 to 710 s each on 16 vCPUs (AMD EPYC, Intel Xeon)."]}